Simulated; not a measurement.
{"material": "Pnma Sn₂S₃(101) on F-43m SiGe(110)", "family": "junctions of semiconductors and insulators", "design": {"substrate": "SiGe", "film": "Sn2S3", "fit": 1}, "method": "One abrupt interface between two stoichiometric slabs in vacuum, at 0 K, with the film strained to the substrate. Indices are on the axes of each space group's standard setting. Each crystal was relaxed beforehand in r²SCAN+rVV10 in VASP. The learned potential PET-MAD ranked its faces and endings, and with D3 chose the arrangement, and but for magnetic metals and some other magnets set the film's thinning and inner displacements and each slab's far face, which DFT holds as they are. r²SCAN+rVV10 in our DFT code (PAW, 480 eV, dipole correction) relaxed up to 6 Å on each side of the interface, and the same atoms of each slab alone, for up to three pairs of endings. The values are those of the pair with the highest work of separation less the cost of its two cuts, which is the potential's less what the bare slabs gain in DFT. Band edges are those of the unstrained bulk crystals in HSE06, plus any spin–orbit shift from r²SCAN in VASP, lined up by the atoms' potentials in each slab's middle, and followed to the interface along any field there.", "check_against_measurements": {"summary": "The valence offsets were compared with published measurements on 103 pairs, whatever face was measured, and the conduction offsets on 40, many of them derived from measured gaps. They were 0.91 and 0.93 eV off (root mean square). Half of the valence offsets were within 0.38 eV, but 19 missed by over 1 eV, and the worst by 3.9 eV. Sorted afterwards, those with a face that is said to be made neutral by a partly filled plane, or with a warning of a field, did no better than predicting no change, and those with a gap of over 6 eV were about 1.2 eV off. The work and the dipole are unchecked. About a fifth of the library was added after this comparison: most of its magnets, ordered alloys and semimetals, every crystal of over 24 atoms, and those with Pr, Nd or a noble gas.", "properties": {"valence offset": {"bar": "missed, with a mean error in a change of 0.92 eV, against a bar of 0.35 and 1.76 for predicting no change", "least_change_taken_as_resolved": "0.95 eV"}, "conduction offset": {"bar": "missed, with a mean error in a change of 0.70 eV, against a bar of 0.35 and 1.42 for predicting no change", "least_change_taken_as_resolved": "0.95 eV"}}}, "known_limit": "Our DFT code often warns that a k-mesh, which is shifted off Γ, lacks the crystal's symmetry. For 107 bulk crystals with that warning, the HSE06 gaps were within 0.1 eV of VASP's. Its effect on the slabs is untested.", "warnings": ["Nothing tests how far the two crystals would react in time, or whether this interface could be grown. Other faces, endings or oxygen contents can give very different values."], "caution": "Some of these results are doubtful; see the notes after them.", "substrate": {"formula": "SiGe", "space_group": "F-43m", "lattice_lengths_A": [5.53, 5.53, 5.53], "face": "(110)", "cells_in_the_ending": 1, "outer_planes_before_relaxing": "SiGe, SiGe at 2.0 Å", "on_the_relaxed_bare_face": "each element's outermost atom lies at a depth of 0.0 Å for Ge and 0.8 Å for Si", "hse06_gap_eV": 1.01, "r2scan_rvv10_gap_without_spin_orbit_coupling_eV": 0.72, "spin_orbit_coupling_included": true, "bare_ionisation_energy_eV": 5.12, "bare_electron_affinity_eV": 4.11}, "film": {"formula": "Sn2S3", "space_group": "Pnma", "lattice_lengths_A": [8.954, 3.755, 14.103], "face": "(101)", "cells_in_the_ending": 1, "outer_planes_before_relaxing": "Sn, S at 1.1 Å, SnS₂ at 2.4 Å", "on_the_relaxed_bare_face": "each element's outermost atom lies at a depth of 0.0 Å for Sn and 0.9 Å for S", "note": "The lattice lengths are the unstrained crystal's, and the bare levels the strained film's.", "hse06_gap_eV": 1.22, "r2scan_rvv10_gap_without_spin_orbit_coupling_eV": 0.81, "spin_orbit_coupling_included": true, "bare_ionisation_energy_eV": 5.06, "bare_electron_affinity_eV": 3.83}, "fit": "1 cell of Sn₂S₃(101) on 3 of SiGe(110), with [010] along [1-10], in 64.9 Å² and 138 atoms; the film is strained by +4.1% and −0.7% in the plane and −1.6% along its normal", "values": {"valence_offset_eV": -0.74, "conduction_offset_eV": -0.52, "work_of_separation_J_per_m2": 0.49, "shortest_distance_across_A": 2.36, "interface_dipole_eV": -0.8, "alignment": "staggered (type II), with the lower conduction edge in Sn₂S₃ and the higher valence edge in SiGe"}, "standard_errors": {}, "definitions": {"valence_offset_eV": "The film's valence edge less the substrate's.", "conduction_offset_eV": "The film's conduction edge less the substrate's.", "work_of_separation_J_per_m2": "The energy to part the interface into two relaxed slabs, with the film still strained.", "shortest_distance_across_A": "The shortest distance between an atom of the substrate and one of the film.", "interface_dipole_eV": "How far joining raises the film's levels against the substrate's, from where a common vacuum level puts them."}, "search": ["the learned potential PET-MAD, with D3's dispersion, relaxed 32 placings, and has a work of separation of 0.55 J/m² for this one", "SiGe ends, before relaxing and in one cell of its face, in SiGe, SiGe at 2.0 Å", "Sn₂S₃ ends, before relaxing and in one cell of its face, in Sn, S at 1.1 Å, SnS₂ at 2.4 Å", "the far face of SiGe, away from the interface, is capped with hydrogen, which the count of atoms includes"], "other_endings": [], "bonding": "shortest distance across 2.36 Å (S–Si, the film's atom first); contacts within 1.17 times their covalent radii and 0.7 Å of both atoms' shortest: S–Si 1.5 per nm² at 2.36 Å, Sn–Si 1.5 per nm² at 2.67 Å, Sn–Ge 3.1 per nm² at 2.95–2.97 Å", "structure": {"cell_A": [[3.911, 0.0, 0.0], [0.0, 16.591, 0.0], [0.0, 0.0, 61.44]], "symbols": "Ge Si Ge Si Ge Si Ge Si Ge Si Ge Si Ge Si Ge Si Ge Si Ge Si Ge Si Ge Si H H Ge Si Ge Si Ge Si Ge Si Ge Si Ge Si Ge Si Ge Si Ge Si Ge Si Ge Si Ge Si H H Ge Si Ge Si Ge Si Ge Si Ge Si Ge Si Ge Si Ge Si Ge Si Ge Si Ge Si Ge Si H H Sn S S S Sn Sn S Sn S S S S Sn S Sn Sn S S Sn S S Sn S S Sn Sn S Sn S S S S Sn S Sn Sn S S Sn S S Sn S S Sn Sn S Sn S S S S Sn S Sn Sn S S S Sn", "substrate_atoms": 78, "positions_from_the_learned_potential_A": [[1.96, 2.75, 7.91], [0.01, 1.4, 7.89], [0.01, 0.0, 9.83], [1.96, 4.15, 9.82], [1.96, 2.77, 11.78], [0.0, 1.38, 11.78], [0.0, 0.0, 13.73], [1.96, 4.15, 13.73], [1.96, 2.77, 15.69], [0.0, 1.38, 15.69], [0.0, 5.53, 17.64], [1.96, 4.15, 17.64], [1.96, 2.77, 19.6], [0.0, 1.38, 19.6], [0.0, 0.0, 21.56], [1.96, 4.15, 21.56], [1.96, 2.77, 23.51], [0.0, 1.38, 23.51], [3.91, 0.08, 25.51], [1.95, 4.13, 25.56], [1.95, 2.84, 27.65], [3.91, 1.43, 27.54], [0.0, 16.55, 29.46], [1.96, 4.39, 29.65], [1.96, 3.64, 6.65], [0.01, 0.52, 6.68], [1.96, 8.28, 7.91], [0.01, 6.93, 7.89], [0.01, 5.53, 9.83], [1.96, 9.68, 9.82], [1.96, 8.3, 11.78], [0.0, 6.91, 11.78], [0.0, 5.53, 13.73], [1.96, 9.68, 13.73], [1.96, 8.3, 15.69], [0.0, 6.91, 15.69], [0.0, 11.06, 17.64], [1.96, 9.68, 17.64], [1.96, 8.3, 19.6], [0.0, 6.91, 19.6], [0.0, 5.53, 21.56], [1.96, 9.68, 21.56], [1.96, 8.3, 23.51], [0.0, 6.91, 23.51], [3.91, 5.54, 25.52], [1.95, 9.61, 25.48], [1.94, 8.22, 27.46], [3.9, 6.82, 27.58], [0.01, 5.82, 29.8], [1.94, 9.93, 29.12], [1.96, 9.17, 6.65], [0.01, 6.05, 6.68], [1.96, 13.81, 7.91], [0.01, 12.46, 7.89], [0.01, 11.06, 9.83], [1.96, 15.21, 9.82], [1.96, 13.83, 11.78], [0.0, 12.44, 11.78], [0.0, 11.06, 13.73], [1.96, 15.21, 13.73], [1.96, 13.83, 15.69], [0.0, 12.44, 15.69], [0.0, 16.59, 17.64], [1.96, 15.21, 17.64], [1.96, 13.83, 19.6], [0.0, 12.44, 19.6], [0.0, 11.06, 21.56], [1.96, 15.21, 21.56], [1.96, 13.83, 23.51], [0.0, 12.44, 23.51], [3.91, 10.98, 25.41], [1.95, 15.29, 25.39], [1.95, 13.77, 27.18], [3.91, 12.41, 27.29], [3.89, 11.27, 29.43], [1.96, 15.21, 29.03], [1.96, 14.7, 6.65], [0.01, 11.58, 6.68], [0.03, 6.01, 54.79], [1.99, 4.56, 53.83], [0.03, 15.41, 52.64], [0.04, 7.32, 52.57], [0.03, 1.44, 52.4], [1.99, 5.84, 51.61], [1.99, 12.68, 51.02], [1.99, 15.19, 50.94], [0.03, 4.3, 50.74], [1.99, 1.14, 50.67], [0.03, 10.02, 49.45], [1.99, 6.96, 49.38], [0.03, 12.51, 49.26], [0.03, 15.06, 49.14], [0.03, 5.41, 48.45], [1.99, 9.65, 47.71], [1.98, 3.94, 47.59], [1.99, 12.36, 47.51], [0.02, 1.18, 47.48], [0.03, 6.69, 46.33], [1.98, 16.34, 46.36], [1.98, 5.27, 45.21], [0.03, 10.69, 45.19], [0.02, 2.51, 45.1], [0.03, 13.39, 45.0], [1.98, 1.03, 44.23], [1.99, 7.98, 43.57], [1.99, 10.51, 43.48], [0.02, 16.09, 43.29], [1.99, 13.0, 43.21], [0.03, 5.29, 42.05], [1.98, 2.18, 41.96], [0.03, 7.77, 41.79], [0.04, 10.3, 41.69], [0.03, 0.65, 41.03], [1.99, 4.88, 40.28], [1.98, 15.77, 40.15], [1.99, 7.59, 40.08], [0.02, 13.0, 40.04], [0.03, 1.92, 38.89], [1.98, 11.57, 38.92], [1.98, 0.5, 37.77], [0.03, 5.92, 37.75], [0.02, 14.33, 37.66], [0.03, 8.62, 37.56], [1.98, 12.87, 36.85], [1.98, 3.33, 35.53], [1.99, 5.85, 35.95], [0.03, 11.35, 35.84], [1.99, 8.31, 35.78], [0.02, 1.02, 33.67], [1.99, 14.27, 34.8], [0.03, 3.48, 33.79], [0.03, 5.92, 34.05], [0.03, 12.81, 33.84], [1.99, 0.67, 31.86], [1.98, 11.49, 32.64], [1.98, 3.34, 31.68], [0.04, 14.46, 31.99], [2.03, 13.2, 30.79]], "relaxed_positions_A": [[1.96, 2.75, 7.91], [0.01, 1.4, 7.89], [0.01, 0.0, 9.83], [1.96, 4.15, 9.82], [1.96, 2.77, 11.78], [0.0, 1.38, 11.78], [0.0, 0.0, 13.73], [1.96, 4.15, 13.73], [1.96, 2.77, 15.69], [0.0, 1.38, 15.69], [0.0, 5.53, 17.64], [1.96, 4.15, 17.64], [1.96, 2.77, 19.6], [0.0, 1.38, 19.6], [0.0, 0.0, 21.56], [1.96, 4.15, 21.56], [1.96, 2.77, 23.51], [0.0, 1.38, 23.51], [3.91, 0.09, 25.53], [1.96, 4.15, 25.54], [1.96, 2.89, 27.65], [3.92, 1.49, 27.55], [0.01, 16.52, 29.39], [1.96, 4.51, 29.57], [1.96, 3.64, 6.65], [0.01, 0.52, 6.68], [1.96, 8.28, 7.91], [0.01, 6.93, 7.89], [0.01, 5.53, 9.83], [1.96, 9.68, 9.82], [1.96, 8.3, 11.78], [0.0, 6.91, 11.78], [0.0, 5.53, 13.73], [1.96, 9.68, 13.73], [1.96, 8.3, 15.69], [0.0, 6.91, 15.69], [0.0, 11.06, 17.64], [1.96, 9.68, 17.64], [1.96, 8.3, 19.6], [0.0, 6.91, 19.6], [0.0, 5.53, 21.56], [1.96, 9.68, 21.56], [1.96, 8.3, 23.51], [0.0, 6.91, 23.51], [3.91, 5.55, 25.51], [1.96, 9.63, 25.47], [1.96, 8.27, 27.44], [3.92, 6.87, 27.53], [0.01, 5.93, 29.77], [1.96, 9.81, 29.27], [1.96, 9.17, 6.65], [0.01, 6.05, 6.68], [1.96, 13.81, 7.91], [0.01, 12.46, 7.89], [0.01, 11.06, 9.83], [1.96, 15.21, 9.82], [1.96, 13.83, 11.78], [0.0, 12.44, 11.78], [0.0, 11.06, 13.73], [1.96, 15.21, 13.73], [1.96, 13.83, 15.69], [0.0, 12.44, 15.69], [0.0, 16.59, 17.64], [1.96, 15.21, 17.64], [1.96, 13.83, 19.6], [0.0, 12.44, 19.6], [0.0, 11.06, 21.56], [1.96, 15.21, 21.56], [1.96, 13.83, 23.51], [0.0, 12.44, 23.51], [3.91, 11.0, 25.42], [1.96, 15.29, 25.39], [1.96, 13.76, 27.17], [3.91, 12.38, 27.33], [3.92, 11.23, 29.47], [1.96, 15.17, 29.04], [1.96, 14.7, 6.65], [0.01, 11.58, 6.68], [0.02, 5.99, 54.78], [1.98, 4.54, 53.82], [0.02, 15.38, 52.63], [0.03, 7.29, 52.56], [0.02, 1.42, 52.39], [1.98, 5.82, 51.6], [1.98, 12.66, 51.01], [1.98, 15.17, 50.93], [0.02, 4.28, 50.73], [1.98, 1.11, 50.66], [0.02, 10.0, 49.45], [1.97, 6.94, 49.37], [0.02, 12.49, 49.25], [0.02, 15.04, 49.14], [0.02, 5.39, 48.45], [1.98, 9.63, 47.71], [1.97, 3.92, 47.58], [1.98, 12.34, 47.51], [0.01, 1.15, 47.47], [0.02, 6.67, 46.33], [1.97, 16.32, 46.35], [1.97, 5.25, 45.2], [0.02, 10.67, 45.18], [0.01, 2.48, 45.09], [0.02, 13.36, 44.99], [1.97, 1.01, 44.22], [1.98, 7.96, 43.57], [1.98, 10.49, 43.47], [0.01, 16.07, 43.28], [1.98, 12.97, 43.2], [0.02, 5.27, 42.05], [1.97, 2.16, 41.96], [0.02, 7.75, 41.78], [0.03, 10.28, 41.69], [0.02, 0.62, 41.02], [1.98, 4.86, 40.27], [1.97, 15.75, 40.15], [1.98, 7.57, 40.07], [0.01, 12.98, 40.03], [0.02, 1.9, 38.89], [1.97, 11.55, 38.91], [1.97, 0.48, 37.77], [0.02, 5.9, 37.75], [0.01, 14.31, 37.65], [0.02, 8.6, 37.55], [1.97, 12.84, 36.83], [1.98, 3.3, 35.46], [1.98, 5.82, 35.93], [0.02, 11.32, 35.88], [1.98, 8.29, 35.79], [0.01, 1.0, 33.53], [1.97, 14.18, 34.77], [0.02, 3.47, 33.7], [0.02, 5.9, 34.06], [0.02, 12.7, 33.78], [1.97, 0.78, 31.67], [1.97, 11.37, 32.69], [1.97, 3.44, 31.68], [0.02, 14.37, 31.97], [1.98, 13.09, 30.71]], "largest_force_eV_per_A": 0.059}, "notes_on_the_results": {"warnings": ["Alone, the slab of SiGe has states deep in its gap, as a face that isn't fully reconstructed does. Its bare levels, the dipole and the work may therefore be far from a real surface's, and so may the line-up where the crystals hardly bond.", "The joined cell has next to no gap in r²SCAN, so the offsets depend on how the states there are filled.", "The joined cell has rearranged, moving an atom of Sn in Sn₂S₃ by 1.3 Å, and another search could end elsewhere."]}, "run_times": ["structure search with the learned potential PET-MAD and D3 (138 atoms): 368 s on 16 vCPUs (AMD EPYC).", "r²SCAN+rVV10 potentials and edges of a bulk crystal in our DFT code, 2 runs (2 to 20 atoms): 3 to 20 s each on 16 vCPUs (AMD EPYC).", "HSE06 band edges of a bulk crystal in our DFT code (2 atoms): 4 s on 16 vCPUs (AMD EPYC).", "HSE06 band edges of a bulk crystal in our DFT code (20 atoms): 7 s on 60 vCPUs (AMD EPYC).", "r²SCAN+rVV10 relaxation of a slab in our DFT code, 3 runs (60 to 138 atoms): 74 to 781 s each on 16 vCPUs (Intel Xeon).", "r²SCAN+rVV10 single point of a slab in our DFT code, 3 runs (60 to 138 atoms): 54 to 259 s each on 16 vCPUs (Intel Xeon)."]}